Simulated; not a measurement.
{"series": "Single impacts of Ar at 50 eV on bare TiN(100), aimed at point 2 of an evenly scattered sequence", "what_changes": "the angle from the normal", "about": "These values are gathered from the members' own records, and the series may have further members that aren't given here. A pair of members is compared in the methods that have both. The methods disagree on it if two put it in opposite orders, each by more than any stated margin, and it's otherwise too close to tell if one is within that margin. Signs are counted likewise. A percentage is null where the mean size is within the margin. Agreement between methods doesn't show that they're right.", "quantities": [{"quantity": "the share of its energy that the projectile takes away, in %", "methods_and_checks": ["Each value is from one trajectory of a neutral atom into a slab at rest, by Born–Oppenheimer dynamics in VASP in the functional that is named. It hasn't been checked against measurements. The periodic cells are small, which can change what leaves and the damage. Such cells were tested against much larger ones with Ar, on a learned potential. Where either cell lost an atom off its top, both lost as many in about 70%. The counts of broken bonds differed by 28% of their mean. Bonds are judged by distance."], "members": [{"member": "0°", "note": "In r²SCAN: The Ar is reflected, and keeps 9.11 eV (18.2% of its energy). Nothing else leaves within 401 fs. No bond is left broken or new.", "r²SCAN": 18.2}, {"member": "30°", "note": "In r²SCAN: The Ar is reflected, and keeps 6.86 eV (13.7% of its energy). Nothing else leaves within 537 fs. No bond is left broken or new.", "r²SCAN": 13.7}, {"member": "55°", "note": "In r²SCAN: The Ar is reflected, and keeps 21.06 eV (42.1% of its energy). Nothing else leaves within 247 fs. No bond is left broken or new.", "r²SCAN": 42.1}, {"member": "75°", "note": "In r²SCAN: The Ar is reflected, and keeps 43.74 eV (87.5% of its energy). Nothing else leaves within 214 fs. No bond is left broken or new.", "r²SCAN": 87.5}]}, {"quantity": "the projectile's greatest depth beneath the host's highest atom, in Å", "methods_and_checks": ["Each value is from one trajectory of a neutral atom into a slab at rest, by Born–Oppenheimer dynamics in VASP in the functional that is named. It hasn't been checked against measurements."], "members": [{"member": "0°", "r²SCAN": 1.0}, {"member": "30°", "r²SCAN": -0.26}, {"member": "55°", "r²SCAN": -0.95}, {"member": "75°", "r²SCAN": -1.74}]}, {"quantity": "the greatest kinetic energy of any of the slab's atoms, in eV", "methods_and_checks": ["Each value is from one trajectory of a neutral atom into a slab at rest, by Born–Oppenheimer dynamics in VASP in the functional that is named. It hasn't been checked against measurements."], "members": [{"member": "0°", "r²SCAN": 8.45}, {"member": "30°", "r²SCAN": 8.46}, {"member": "55°", "r²SCAN": 9.73}, {"member": "75°", "r²SCAN": 2.16}]}, {"quantity": "the potential energy at the step with the greatest force on the projectile, in eV", "methods_and_checks": ["Single points in VASP on structures from one r²SCAN trajectory for each member, counted from the slab at rest and the projectile far away. All the methods share those structures, and what an impact leaves is partly chance, so their agreement doesn't make a jump between members a trend. No such energy has been checked against a measurement."], "members": [{"member": "0°", "r²SCAN": 22.59, "r²SCAN+rVV10": 22.36, "PBEsol": 21.22, "RPBE": 23.28}, {"member": "30°", "r²SCAN": 18.71, "r²SCAN+rVV10": 18.49, "PBEsol": 17.49, "RPBE": 19.34}, {"member": "55°", "r²SCAN": 15.45, "r²SCAN+rVV10": 15.22, "PBEsol": 14.34, "RPBE": 16.06}, {"member": "75°", "r²SCAN": 5.03, "r²SCAN+rVV10": 4.85, "PBEsol": 4.59, "RPBE": 5.5}], "agreement": {"margin": 0.2, "all methods": {"on_each_member's_sign": {"agree": 4, "disagree": 0}, "on_each_pair's_order": {"agree": 6, "disagree": 0}}, "r²SCAN+rVV10 against r²SCAN": {"on_each_member's_sign": {"agree": 4, "disagree": 0}, "on_each_pair's_order": {"agree": 6, "disagree": 0}, "mean_difference": -0.215, "mean_absolute_difference_as_percent_of_the_mean_size": 1.4, "mean_absolute_difference_in_changes_between_members_as_percent_of_their_mean_size": 0.3}, "PBEsol against r²SCAN": {"on_each_member's_sign": {"agree": 4, "disagree": 0}, "on_each_pair's_order": {"agree": 6, "disagree": 0}, "mean_difference": -1.04, "mean_absolute_difference_as_percent_of_the_mean_size": 6.7, "mean_absolute_difference_in_changes_between_members_as_percent_of_their_mean_size": 5.2}, "RPBE against r²SCAN": {"on_each_member's_sign": {"agree": 4, "disagree": 0}, "on_each_pair's_order": {"agree": 6, "disagree": 0}, "mean_difference": 0.6, "mean_absolute_difference_as_percent_of_the_mean_size": 3.9, "mean_absolute_difference_in_changes_between_members_as_percent_of_their_mean_size": 1.2}}}]}